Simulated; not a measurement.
{"film": "amorphous In–Al oxide (In:Al = 2:1)", "defect": "an oxygen vacancy", "series": "Oxygen vacancies in amorphous In–Al oxide (In:Al = 2:1), from site to site", "method": "Plane-wave PAW DFT in our DFT code, at the one k-point (¼, ¼, ¼) and at the film's own fixed lattice. r²SCAN found the structures, with the middle of a smooth cutoff at 330 eV in the searches and then at 540 eV. HSE06, DD-PBE0 and HISS are single points at those structures, at 510 eV. DD-PBE0 has 1/ε∞ = 0.284 of exact exchange, by the film's calculated ε∞, and HISS is a double range-separated hybrid. An even number of electrons was relaxed without spin, and then tested for a lower magnetic state in r²SCAN, but in the hybrids only at saddles with a narrow gap. \"HSE06, relaxed\" is no single point, but has each structure converged again in HSE06. At each charge DFT relaxed starting structures about the site, and for a full shell that stayed there a learned potential proposed more. The lowest form at the site was taken, which needn't be the lowest in the cell. Where hops were searched, it then settled, step by step, into any lower minimum that it reaches with its electrons kept, either over less than 0.2 eV or, if that minimum is no hop away, by a way no higher than its lowest hop. Values are for the settled form unless they say otherwise. A vacancy lies at that O site of the perfect film which is left over when all O are matched to those by the least movement, so it can move while trapped electrons stay on some of the same metals. An ionised one often settles at another site, and its main level then includes that move. Annealing, which wasn't done, would let an ionised one find lower sites and the glass close up further about it, and so raise its levels. Where no other start held two electrons, some moved metals or an O by 1 to 3 Å to make room for them, and how fast such a form arises is unknown. A hop moves an O or H by over 1.5 Å to another site, or changes what an H is bonded to. It keeps any trapped electrons at every minimum and saddle on its way, and in r²SCAN has a barrier back of at least 0.15 eV. Its barrier is r²SCAN's highest saddle over the start, with no zero-point energy or correction for images. Where it has several, those within 0.1 eV of that one were tested too, and some lower ones, as where its prefactor is large. Its rate adds the waiting time over any of them that lengthens the wait by a quarter or more in some method. An untested one may still be the slowest. A rate is along that one way, and counts no time in any minimum but the start. A hop's end may fall further. A single hop may be undone, so these aren't the activation energies of diffusion. Climbing-image nudged elastic bands (NEBs) ran towards the likeliest neighbouring minima. A saddle was sought at each hump, and any that converged was relaxed down both sides, until saddles, or NEBs with no hump, joined the two ends, or a few rounds had run. The lowest hops found are given, with each sort of end in turn. Rates are from harmonic transition-state theory with quantum modes and no thermal expansion, times Skodje and Truhlar's tunnelling factor for a parabolic barrier. A prefactor is one saddle's rate divided by exp(−barrier/kT), so it includes the zero-point energy, which the barrier leaves out. Every method's rate has r²SCAN's prefactor, in which any other mode within 15 cm⁻¹ of zero counts as 15. The modes are the whole cell's, at the lower cutoff. Structures and charges are r²SCAN's. A metal counts as bonded to O and to H within 2.65 and 2.45 Å for In and 2.35 and 2.2 Å for Al. A bond to O is broken or made if it passes that by 0.15 Å on both sides. Coordinates are in Å from the O, the vacant site, the H or the middle of two H.", "film's_making": "The film is modelled by 6 cubic and periodic cells of 150 atoms, with no surface and no hydrogen of their own. They're fully oxidised (In at +3, Al at +3), so no cation dopes them, and they have no carriers. A learned potential cooled each from a melt, at 30 K/ps from 1,900 to 700 K, at no pressure. Its cations began mixed at random, and cells so small can't show whether they would separate. r²SCAN relaxed the cells to zero pressure, though a cube keeps a shear stress, mostly of 1 to 2 GPa, and aged them: it put a vacancy (neutral, and +2) or a proton at each O, or a hydride beside each metal atom, relaxed, undid that and relaxed again, and kept forms that were over 0.04 eV lower with no O–O or metal–metal bond. A wider search can still find lower ones. A sputtered or ALD film isn't made so, and its structure may differ.", "known_errors": "A random sample of defects was repeated, across some tens of amorphous oxides of In or Sn with various other cations. At the same structures, 55 r²SCAN barriers differed in VASP by 0.04 eV (root mean square; 5% of their mean). Against the RPA at the same structures, 227 barriers differed by 14% of their mean in r²SCAN, 8% in HSE06, 7% in DD-PBE0 and 18% in HISS (root mean squares). On average r²SCAN's were 7% lower, and HISS's 7% higher. The following tests are of the same methods in amorphous In–Ga–Zn oxides, and not in this film. At 34 sites r²SCAN's search was repeated with twice the effort and another seed. Of their 50 lowest barriers, 37 stayed within 0.05 eV. The rest moved by a median of 24%, and three several-fold, mostly as the defect began in another form. At the full cutoff and with opposite finite differences, 12 hops' r²SCAN prefactors moved by 0.08 of a decade (root mean square; 20%), but the harmonic approximation itself wasn't tested. Converged again in cells eight times as large, in r²SCAN at the lower cutoff, 61 barriers moved by 0.10 eV (root mean square; 12% of their mean), and most where the defect rearranges the film widely. Nine more had saddles whose filled level lay over r²SCAN's conduction edge or within 0.3 eV of it, and at least four of those ionised. Even with their electrons kept at the defect, the nine fell by 25% on average (17% in HSE06 at those structures), and two by over 75%. ", "lab_check": "Nothing that this method gives for defects in this film has been checked against measurements. Against six measured amorphous oxides with Sn or Mg, HSE06's gaps were on average 31% too narrow, and HISS's and DD-PBE0's 12 and 15% off (root mean squares). What follows is of the same method in oxides of In, Ga and Zn alone. We found no measured barrier or rate that is known to be this defect's, so these values are unchecked. Models of films' anneals and transistors' drift that were built on like calculations have missed their tests against measurements.", "cell": {"atoms": "In40 Al20 O90", "side_Å": 12.34, "film's_density_g/cm³": 5.73}, "site": "cell 6, site 69 (In4), an O that was chosen at random, apart from its cell's others", "charges": [{"charge": "+2", "start": {"vacant_O_site_in_the_perfect_film,_which_isn't_the_chosen_one": {"its_metals_(and_how_many_O_each_has)": "Al at 1.84 Å (4 O), In at 2.13 Å (6 O), In at 2.15 Å (5 O)", "Bader_charge_e": -1.45, "electron's_potential_energy_over_the_mean_at_O_eV": 0.24}}, "search": "31 relaxations at neighbouring places, 82 NEBs and 83 saddles", "hops": [{"hop": "the vacancy moves", "saddles_on_the_way": 5, "at_the_highest": "a rearrangement on the way", "film's_change": {"furthest_move": "O by 2.17 Å", "move_over_0.5_Å": "8 O, 2 Al and 2 In", "bonds_broken": "11 In–O and 2 Al–O", "bonds_made": "8 In–O and 2 Al–O"}, "saddle": {"its_unstable_mode_moves_most": "Al", "moving_O's_metals": "In at 2.06 Å (4 O), In at 2.12 Å (6 O), In at 2.20 Å (5 O)", "atoms_within_3.5_Å_of_the_moving_O_xyz": "O 0.00 0.00 0.00; In 0.49 1.23 1.57; In -1.99 -0.59 -0.41; In 0.58 0.56 -2.04; Al 0.43 -2.43 0.38; O -1.23 -0.52 -2.48; O 2.50 0.85 -1.05; O -0.95 -2.64 -0.67; O 2.04 -2.05 -0.18; O -2.12 -1.10 1.70; O 2.27 0.37 2.18; O -0.21 0.15 3.21; O -0.44 2.48 -2.30; In 3.37 -0.43 0.51; O -0.19 3.18 1.31", "imaginary_wavenumber_cm⁻¹": 185}, "end": {"metals_about_the_emptied_site": "In4"}, "end_over_the_start_eV": {"r²SCAN": 0.6, "HSE06": 0.55, "DD-PBE0": 0.55, "HISS": 0.52, "HSE06, relaxed": 0.56}, "barrier_eV": {"r²SCAN": 0.77, "HSE06": 0.74, "DD-PBE0": 0.73, "HISS": 0.71, "HSE06, relaxed": 0.76}, "barrier's_range_across_methods": {"eV": 0.06, "percent_of_their_mean": 8}, "zero-point_change_eV": -0.01, "rates": {"100 °C": {"prefactor_THz": 3.5, "log10_of_the_rate_per_second": {"r²SCAN": 2.1, "HSE06": 2.5, "DD-PBE0": 2.6, "HISS": 3.0, "HSE06, relaxed": 2.3}, "range_in_decades": 0.8}, "250 °C": {"prefactor_THz": 3.3, "log10_of_the_rate_per_second": {"r²SCAN": 5.1, "HSE06": 5.4, "DD-PBE0": 5.4, "HISS": 5.7, "HSE06, relaxed": 5.2}, "range_in_decades": 0.6}, "400 °C": {"prefactor_THz": 3.2, "log10_of_the_rate_per_second": {"r²SCAN": 6.7, "HSE06": 7.0, "DD-PBE0": 7.0, "HISS": 7.2, "HSE06, relaxed": 6.8}, "range_in_decades": 0.5}}}, {"hop": "the vacancy moves", "saddles_on_the_way": 4, "at_the_highest": "a rearrangement on the way", "film's_change": {"furthest_move": "O by 1.75 Å", "move_over_0.5_Å": "24 O and 8 In", "bonds_broken": "17 In–O and 1 Al–O", "bonds_made": "13 In–O and 2 Al–O"}, "saddle": {"its_unstable_mode_moves_most": "In", "moving_O's_metals": "In at 2.05 Å (4 O), In at 2.07 Å (6 O), In at 2.44 Å (5 O)", "atoms_within_3.5_Å_of_the_moving_O_xyz": "O 0.00 0.00 0.00; In 1.01 -1.79 0.12; In 0.11 1.54 -1.38; In -1.43 -1.14 -1.62; O -1.61 -1.43 1.54; O -1.89 0.88 -1.80; In -1.59 0.55 2.27; O 0.84 -0.12 -2.74; O 0.02 -2.66 -1.49; O 1.14 -1.87 2.18; O 0.12 0.72 3.40; O 1.70 2.86 -1.04", "imaginary_wavenumber_cm⁻¹": 73}, "end": {"metals_about_the_emptied_site": "In3Al"}, "end_over_the_start_eV": {"r²SCAN": 0.26, "HSE06": 0.24, "DD-PBE0": 0.24, "HISS": 0.25, "HSE06, relaxed": 0.22}, "barrier_eV": {"r²SCAN": 1.12, "HSE06": 1.1, "DD-PBE0": 1.12, "HISS": 1.2, "HSE06, relaxed": 1.1}, "barrier's_range_across_methods": {"eV": 0.11, "percent_of_their_mean": 9}, "zero-point_change_eV": -0.02, "other_saddles_that_slow_it": [{"over_r²SCAN's_highest_eV": {"r²SCAN": -0.11, "HSE06": -0.2, "DD-PBE0": -0.22, "HISS": -0.31}, "imaginary_wavenumber_cm⁻¹": 91, "zero-point_change_eV": 0.01, "prefactor_THz": {"100 °C": 52.0, "250 °C": 60.0, "400 °C": 64.0}}, {"over_r²SCAN's_highest_eV": {"r²SCAN": -0.18, "HSE06": -0.21, "DD-PBE0": -0.22, "HISS": -0.26}, "imaginary_wavenumber_cm⁻¹": 88, "zero-point_change_eV": -0.02, "prefactor_THz": {"100 °C": 32.0, "250 °C": 32.0, "400 °C": 33.0}}], "rates": {"100 °C": {"prefactor_THz": 210.0, "log10_of_the_rate_per_second": {"r²SCAN": -0.8, "HSE06": -0.6, "DD-PBE0": -0.8, "HISS": -1.9, "HSE06, relaxed": -0.5}, "range_in_decades": 1.4}, "250 °C": {"prefactor_THz": 220.0, "log10_of_the_rate_per_second": {"r²SCAN": 3.4, "HSE06": 3.7, "DD-PBE0": 3.5, "HISS": 2.7, "HSE06, relaxed": 3.7}, "range_in_decades": 1.0}, "400 °C": {"prefactor_THz": 220.0, "log10_of_the_rate_per_second": {"r²SCAN": 5.7, "HSE06": 6.0, "DD-PBE0": 5.9, "HISS": 5.3, "HSE06, relaxed": 6.0}, "range_in_decades": 0.7}}, "notes": ["Its rates count the other saddles given too, while the barrier and the prefactor beside them are those of r²SCAN's highest alone. A height over it is from single points at both saddles, as the search left them, with spin tested only at a narrow gap. Relaxed HSE06 takes HSE06's."]}, {"hop": "the vacancy moves", "saddles_on_the_way": 3, "at_the_highest": "a rearrangement on the way", "film's_change": {"furthest_move": "O by 2.36 Å", "move_over_0.5_Å": "11 O, 3 In and 2 Al", "bonds_broken": "12 In–O and 2 Al–O", "bonds_made": "11 In–O and 3 Al–O"}, "saddle": {"its_unstable_mode_moves_most": "O", "moving_O's_metals": "Al at 1.76 Å (4 O), In at 2.01 Å (5 O)", "atoms_within_3.5_Å_of_the_moving_O_xyz": "O 0.00 0.00 0.00; Al 0.20 1.61 0.69; In -1.78 -0.93 -0.04; O -0.21 1.11 2.36; O 2.13 -0.70 -1.56; O -1.58 0.04 -2.24; O 1.92 1.94 0.44; In 0.49 -0.28 -2.72; Al 1.91 -2.01 -0.42; O 2.11 -1.45 1.24; In 0.68 -0.83 2.70; O -0.45 3.10 0.02; O -1.36 -1.78 2.20; O 0.74 1.97 -2.62", "imaginary_wavenumber_cm⁻¹": 60}, "end": {"metals_about_the_emptied_site": "In2Al"}, "end_over_the_start_eV": {"r²SCAN": 0.65, "HSE06": 0.52, "DD-PBE0": 0.49, "HISS": 0.44, "HSE06, relaxed": 0.52}, "barrier_eV": {"r²SCAN": 1.23, "HSE06": 1.18, "DD-PBE0": 1.19, "HISS": 1.24, "HSE06, relaxed": 1.2}, "barrier's_range_across_methods": {"eV": 0.05, "percent_of_their_mean": 4}, "zero-point_change_eV": -0.01, "other_saddles_that_slow_it": [{"over_r²SCAN's_highest_eV": {"r²SCAN": -0.01, "HSE06": -0.01, "DD-PBE0": -0.01, "HISS": -0.01}, "imaginary_wavenumber_cm⁻¹": 51, "zero-point_change_eV": 0.0, "prefactor_THz": {"100 °C": 10.0, "250 °C": 11.0, "400 °C": 12.0}}], "rates": {"100 °C": {"prefactor_THz": 45.0, "log10_of_the_rate_per_second": {"r²SCAN": -3.6, "HSE06": -3.0, "DD-PBE0": -3.0, "HISS": -3.7, "HSE06, relaxed": -3.2}, "range_in_decades": 0.7}, "250 °C": {"prefactor_THz": 49.0, "log10_of_the_rate_per_second": {"r²SCAN": 1.2, "HSE06": 1.6, "DD-PBE0": 1.6, "HISS": 1.1, "HSE06, relaxed": 1.5}, "range_in_decades": 0.5}, "400 °C": {"prefactor_THz": 51.0, "log10_of_the_rate_per_second": {"r²SCAN": 3.8, "HSE06": 4.2, "DD-PBE0": 4.1, "HISS": 3.8, "HSE06, relaxed": 4.1}, "range_in_decades": 0.4}}, "notes": ["Its rates count the other saddle given too, while the barrier and the prefactor beside them are those of r²SCAN's highest alone. A height over it is from single points at both saddles, as the search left them, with spin tested only at a narrow gap. Relaxed HSE06 takes HSE06's."]}]}, {"charge": "0", "start": {"vacant_O_site_in_the_perfect_film": {"its_metals_(and_how_many_O_each_has)": "In at 2.08 Å (5 O), In at 2.16 Å (6 O), In at 2.30 Å (6 O), In at 2.38 Å (5 O)", "Bader_charge_e": -1.28, "electron's_potential_energy_over_the_mean_at_O_eV": -0.34}, "trapped_electrons": {"of_the_highest_filled_level": "In with 4 O has 19% (and gains 0.54 e), In with 5 O has 18% (and gains 0.52 e)", "closest_of_those_metals": "In–In at 2.83 Å, against 3.20 in the perfect film"}}, "search": "15 relaxations at neighbouring places, 16 NEBs and 18 saddles", "ionising": "It can give electrons to the conduction band. In r²SCAN the lowest such way found has its top 0.91 eV over the start. That is only an upper bound, and has no rate, since the band lies well over its true edge at this k-point.", "hops": [{"hop": "the vacancy moves", "saddles_on_the_way": 1, "film's_change": {"furthest_move": "O by 2.15 Å", "move_over_0.5_Å": "1 O and 1 In", "bonds_broken": "1 In–O", "bonds_made": "2 In–O"}, "saddle": {"its_unstable_mode_moves_most": "O", "moving_O's_metals": "In at 2.15 Å (5 O), In at 2.17 Å (5 O), In at 2.20 Å (4 O), In at 2.46 Å (5 O)", "atoms_within_3.5_Å_of_the_moving_O_xyz": "O 0.00 0.00 0.00; In -0.72 1.91 0.69; In 1.64 -0.57 -1.31; In 0.39 -1.27 1.75; In -2.27 -0.93 0.22; O -0.91 -2.44 0.57; In -0.92 0.65 -2.61; O -2.65 1.14 0.24; O -0.76 2.55 -1.34; O 2.10 1.66 -1.45; O -2.55 -0.97 -1.86; O 2.25 -2.05 1.37; O 0.84 3.24 1.00", "imaginary_wavenumber_cm⁻¹": 147}, "end": {"trapped_electrons": {"of_the_highest_filled_level": "In with 3 O has 27% (and gains 0.73 e), In with 5 O has 14% (and gains 0.38 e)", "closest_of_those_metals": "In–In at 3.02 Å, against 3.58 in the perfect film"}, "metals_about_the_emptied_site": "In3"}, "end_over_the_start_eV": {"r²SCAN": -0.29, "HSE06": -0.26, "DD-PBE0": -0.27, "HISS": -0.28, "HSE06, relaxed": -0.24}, "barrier_eV": {"r²SCAN": 0.51, "HSE06": 0.75, "DD-PBE0": 0.89, "HISS": 1.16, "HSE06, relaxed": 0.77}, "barrier's_range_across_methods": {"eV": 0.65, "percent_of_their_mean": 80}, "zero-point_change_eV": -0.06, "rates": {"100 °C": {"prefactor_THz": 23.0, "log10_of_the_rate_per_second": {"DD-PBE0": 1.3}}, "250 °C": {"prefactor_THz": 18.0, "log10_of_the_rate_per_second": {"DD-PBE0": 4.7}}, "400 °C": {"prefactor_THz": 16.0, "log10_of_the_rate_per_second": {"DD-PBE0": 6.5}}}, "notes": ["At the saddle, in r²SCAN, HSE06, HISS and relaxed HSE06, the highest filled level lies over the conduction edge or within 0.3 eV of it, so in a larger cell the band may take its electrons.", "At the saddle, the program warns of gap_may_close in HSE06 and relaxed HSE06."]}], "notes": ["The search went on past any minimum in which its electrons stayed on the same two metals, or in the same lone pair of a Sn, Sb or Ge, and counted that as its own site."]}], "note_on_the_runs": "A run of rough relaxations has up to four, with the time of all and the steps of the longest.", "run_times": ["rough r²SCAN relaxations of a search, in our DFT code, 15 runs (149 atoms): 246 to 1,376 s each on 4 vCPUs (AMD EPYC, AMD EPYC 9755, Intel Xeon).", "rough r²SCAN bands, with their saddles and descents, in our DFT code, 98 runs (149 atoms): 145 to 3,810 s each on 4 vCPUs (AMD EPYC, AMD EPYC 9755, Intel Xeon).", "r²SCAN saddle search and single point, in our DFT code, 5 runs (149 atoms): 145 to 510 s each on 8 vCPUs (AMD EPYC, Intel Xeon).", "single points in HSE06, DD-PBE0, HISS, with the search for lower states, in our DFT code, 8 runs (149 atoms): 34 to 82 s each on one H100.", "HSE06 saddle search and single point, in our DFT code, 4 runs (149 atoms): 26 to 32 s each on one H100.", "r²SCAN relaxation and single point, in our DFT code, 4 runs (149 atoms): 131 to 146 s each on 8 vCPUs (AMD EPYC).", "HSE06 relaxation and single point, in our DFT code, 4 runs (149 atoms): 20 to 35 s each on one H100.", "the whole cell's rough r²SCAN force constants, by finite differences, in our DFT code, 9 runs (149 atoms): 130 to 198 s each on one H100.", "single points in r²SCAN, HSE06, DD-PBE0, HISS, with the search for lower states, in our DFT code, 5 runs (149 atoms): 35 to 54 s each on one H100."]}